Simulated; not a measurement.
{"formula": "Ba2SnTe2S2", "space_group": "P2_1/m", "property": "phonon spectrum", "method": {"name": "harmonic phonons by finite displacements in r²SCAN+rVV10", "program": "The DFT code for the forces and phonopy 4.13 for the interpolation, with our own scripts for the force constants and sums", "known_error": "In our tests of r²SCAN on insulators without moments, the highest optical frequency at Γ, without any longitudinal shift, was typically 1.3% from the measured one (91 crystals) and the entropy at 298 K 1.2% (62), with nine in ten within about 6 and 4%, but one soft polar mode was 30% too low."}, "notes": ["The force constants are from frozen waves at 8 distinct wavevectors, on a superlattice that is at least 14 Å across.", "The LO–TO splitting is from Born charges and ε∞ found by perturbation theory with r²SCAN.", "The optical frequencies at Γ are without the shift of the longitudinal modes.", "The sums over the modes are given whether or not the crystal survives to each temperature, and leave out anharmonicity and thermal expansion.", "An instability between the calculated wavevectors could be missed, as could a weak one to a uniform strain.", "The Debye temperature is that of a Debye spectrum with the same mean frequency, and can lie far from the usual one, which rests on the sound waves.", "The dispersion's lines are in the reciprocal axes of the conventional cell, and run from Γ up to the wave that doubles the primitive cell. A point with * is interpolated, which is least sure for the lowest branches, and can make a real mode imaginary. At ζ = 0 the longitudinal modes have their shift for that direction.", "Wavevectors q are in the reciprocal axes of the conventional cell.", "The values leave out spin–orbit coupling.", "The remaining notes are on the crystal's structure and ground state.", "Without spin–orbit coupling, a narrow gap in r²SCAN+rVV10 of a compound of Sb, Te, Hg or Tl can be too wide as well as too narrow."], "structure": {"cell": {"a": 7.555, "b": 7.127, "c": 9.043, "beta": 107.29}, "sites": [["Ba", "2e", 0.1939, 0.25, 0.0459], ["Ba", "2e", 0.2152, 0.25, 0.5581], ["Sn", "2e", 0.7649, 0.25, 0.6876], ["Te", "2e", 0.5903, 0.25, 0.3791], ["Te", "2e", 0.6083, 0.25, 0.921], ["S", "4f", 0.0124, 0.0034, 0.2582]], "relaxed_in": "r²SCAN+rVV10", "starting_structure": "a guess, made by putting other elements into another crystal's structure, and relaxing or resizing it with learned potentials"}, "values": {"has_imaginary_modes": false, "highest_frequency_cm-1": 359, "optical_frequencies_at_gamma_cm-1": [39, 44, 45, 50, 54, 56, 56, 59, 64, 64, 66, 68, 68, 72, 73, 81, 84, 86, 87, 90, 91, 103, 112, 154, 156, 163, 167, 170, 173, 182, 201, 213, 217, 219, 224, 326, 327, 351, 353], "highest_longitudinal_frequency_at_gamma_cm-1": 359, "frequencies_at_zone_boundary_cm-1": {"q = (1/2, 0, 1/2)": [22, 28, 30, 38, 38, 48, 48, 53, 56, 56, 59, 60, 67, 67, 69, 70, 74, 77, 83, 86, 87, 90, 95, 97, 100, 103, 155, 156, 166, 167, 170, 170, 194, 194, 212, 212, 224, 236, 327, 327, 352, 353], "q = (1/2, 0, 0)": [25, 37, 42, 44, 44, 44, 48, 54, 54, 58, 58, 64, 64, 65, 66, 70, 71, 78, 80, 81, 81, 84, 93, 95, 103, 115, 154, 157, 164, 169, 170, 172, 183, 200, 212, 218, 219, 240, 326, 327, 352, 358], "q = (0, 0, 1/2)": [28, 33, 35, 36, 47, 50, 50, 53, 54, 58, 62, 64, 66, 67, 68, 69, 73, 74, 83, 85, 85, 87, 87, 91, 98, 99, 154, 157, 167, 168, 170, 171, 196, 200, 216, 220, 222, 239, 326, 327, 352, 352], "q = (0, 1/2, 0)": [36, 36, 40, 40, 44, 44, 50, 50, 57, 57, 61, 61, 67, 67, 70, 70, 79, 79, 80, 80, 86, 86, 95, 95, 108, 108, 167, 167, 171, 171, 178, 178, 189, 189, 209, 209, 217, 217, 342, 342, 350, 350], "q = (0, 1/2, 1/2)": [38, 38, 42, 42, 46, 46, 50, 50, 55, 55, 64, 64, 68, 68, 73, 73, 78, 78, 80, 80, 87, 87, 96, 96, 101, 101, 168, 168, 173, 173, 178, 178, 189, 189, 208, 208, 220, 220, 342, 342, 346, 346], "q = (1/2, 1/2, 0)": [38, 38, 43, 43, 47, 47, 52, 52, 55, 55, 60, 60, 66, 66, 71, 71, 77, 77, 81, 81, 83, 83, 102, 102, 108, 108, 167, 167, 172, 172, 175, 175, 189, 189, 212, 212, 217, 217, 343, 343, 344, 344], "q = (1/2, 1/2, 1/2)": [39, 39, 43, 43, 46, 46, 51, 51, 54, 54, 58, 58, 63, 63, 74, 74, 76, 76, 84, 84, 92, 92, 100, 100, 101, 101, 166, 166, 173, 173, 178, 178, 186, 186, 209, 209, 218, 218, 342, 342, 345, 345]}, "dispersion_cm-1": {"(ζ, 0, 0)": {"ζ = 0": [0, 0, 0, 39, 44, 45, 50, 54, 56, 57, 59, 64, 64, 67, 68, 68, 72, 81, 81, 83, 86, 87, 91, 97, 103, 121, 154, 156, 163, 167, 171, 173, 182, 201, 213, 217, 219, 243, 326, 327, 351, 359], "ζ = 1/4*": [16, 26, 33, 39, 44, 44, 46, 52, 57, 58, 60, 64, 65, 66, 66, 67, 75, 79, 80, 82, 83, 87, 93, 96, 102, 118, 154, 156, 163, 168, 170, 172, 182, 200, 212, 217, 219, 241, 326, 327, 351, 358], "ζ = 1/2": [25, 37, 42, 44, 44, 44, 48, 54, 54, 58, 58, 64, 64, 65, 66, 70, 71, 78, 80, 81, 81, 84, 93, 95, 103, 115, 154, 157, 164, 169, 170, 172, 183, 200, 212, 218, 219, 240, 326, 327, 352, 358]}, "(0, ζ, 0)": {"ζ = 0": [0, 0, 0, 42, 44, 45, 54, 56, 57, 59, 61, 64, 65, 66, 68, 68, 72, 73, 81, 86, 86, 87, 91, 91, 103, 112, 156, 161, 167, 170, 173, 175, 182, 201, 213, 217, 219, 224, 327, 342, 351, 353], "ζ = 1/4*": [18, 22, 33, 39, 46, 49, 51, 54, 56, 57, 61, 62, 66, 67, 70, 71, 71, 74, 81, 85, 86, 88, 91, 94, 104, 111, 163, 165, 167, 170, 175, 179, 181, 198, 209, 217, 218, 219, 332, 344, 349, 352], "ζ = 1/2": [36, 36, 40, 40, 44, 44, 50, 50, 57, 57, 61, 61, 67, 67, 70, 70, 79, 79, 80, 80, 86, 86, 95, 95, 108, 108, 167, 167, 171, 171, 178, 178, 189, 189, 209, 209, 217, 217, 342, 342, 350, 350]}, "(0, 0, ζ)": {"ζ = 0": [0, 0, 0, 39, 44, 45, 50, 54, 56, 57, 59, 64, 64, 66, 68, 68, 72, 74, 81, 83, 86, 90, 91, 91, 103, 115, 154, 156, 163, 167, 170, 173, 193, 201, 213, 219, 223, 239, 326, 327, 351, 353], "ζ = 1/4*": [18, 18, 32, 39, 45, 46, 51, 53, 54, 59, 61, 63, 65, 66, 68, 68, 73, 76, 80, 84, 86, 89, 90, 92, 101, 108, 154, 156, 164, 168, 170, 172, 194, 201, 214, 221, 222, 239, 326, 327, 351, 353], "ζ = 1/2": [28, 33, 35, 36, 47, 50, 50, 53, 54, 58, 62, 64, 66, 67, 68, 69, 73, 74, 83, 85, 85, 87, 87, 91, 98, 99, 154, 157, 167, 168, 170, 171, 196, 200, 216, 220, 222, 239, 326, 327, 352, 352]}}, "density_of_states": {"bin_width_cm-1": 20, "percent_of_modes": [0, 7, 18, 19, 13, 4, 0, 2, 13, 5, 7, 3, 0, 0, 0, 0, 4, 6]}, "mean_frequency_cm-1": 128, "mean_frequency_by_element_cm-1": {"Ba": 77, "Sn": 144, "Te": 80, "S": 217}, "debye_temperature_of_the_mean_frequency_K": 245, "widest_gap_cm-1": 83, "branch_groups": [{"branches": 26, "range_cm-1": [0, 122], "kinetic_energy_percent": {"Ba": 45, "Te": 38, "Sn": 13}}, {"branches": 8, "range_cm-1": [154, 201], "kinetic_energy_percent": {"S": 70, "Te": 19}}, {"branches": 4, "range_cm-1": [207, 243], "kinetic_energy_percent": {"S": 47, "Sn": 35, "Te": 16}}, {"branches": 4, "range_cm-1": [326, 359], "kinetic_energy_percent": {"S": 83, "Sn": 17}}], "zero_point_energy_meV_per_atom": 23.7, "vibrational_free_energy_meV_per_atom": {"50 K": 22, "100 K": 15, "200 K": -14, "298 K": -54, "600 K": -220, "1000 K": -499}, "vibrational_entropy_J_per_K_mol_atoms": {"50 K": 8.9, "100 K": 19.7, "200 K": 34.2, "298 K": 43.5, "600 K": 60.5, "1000 K": 73.2}, "isochoric_heat_capacity_J_per_K_mol_atoms": {"50 K": 12.4, "100 K": 18.7, "200 K": 22.7, "298 K": 23.8, "600 K": 24.7, "1000 K": 24.8}, "isochoric_specific_heat_at_298_K_J_per_g_K": 0.234, "mean_on_site_force_constant_N_per_m": {"Ba": 56, "Sn": 208, "Te": 69, "S": 104}, "rms_displacement_along_one_axis_at_298_K_Å": {"Ba": 0.122, "Sn": 0.11, "Te": 0.143, "S": 0.118}, "rms_displacement_along_one_axis_at_0_K_Å": {"Ba": 0.043, "Sn": 0.04, "Te": 0.047, "S": 0.056}, "rms_displacement_by_axis_at_298_K_Å": {"Ba": {"a": 0.128, "b": 0.128, "c": 0.107}, "Sn": {"a": 0.108, "b": 0.114, "c": 0.108}, "Te": {"a": 0.136, "b": 0.17, "c": 0.116}, "S": {"a": 0.123, "b": 0.108, "c": 0.123}}}, "ground_state": {"method": "r²SCAN+rVV10", "program": "dft", "energy_above_hull_meV_per_atom": 0, "magnetic_order": "none"}, "notes_on_the_results": {"notes": ["The zone's boundary is listed only where a wave doubles the cell. The softest mode there has 41% of its kinetic energy on Te, 34% on Ba and 19% on Sn."]}, "run_times": {"this_property": ["r²SCAN+rVV10 single point, 110 runs: from 11 s (14 atoms, 64 k-points) to 55 s (28 atoms, 32 k-points) on 16 vCPUs, summing to 48 min.", "r²SCAN DFPT permittivity and Born charges with their ground state (14 atoms, 60 k-points, further k-points of its own for the field's response): 1.7 min on 16 vCPUs (AMD EPYC).", "phonopy, phonon spectrum and thermal properties from given force constants (14 atoms): 3 s on 4 vCPUs (AMD EPYC).", "phonopy, phonon density of states from given force constants (14 atoms): 2 s on 4 vCPUs (AMD EPYC).", "phonopy, phonon dispersion from given force constants (14 atoms): 1 s on 4 vCPUs (AMD EPYC).", "Together these used 13 vCPU-hours."]}}